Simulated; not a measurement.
{"material": "Pnma PdSi(011) on P2₁2₁2₁ BaSiO₃(001)", "family": "metals on semiconductors and insulators", "design": {"substrate": "BaSiO3", "film": "PdSi", "fit": 1}, "method": "One abrupt interface between two stoichiometric slabs in vacuum, at 0 K, with the film strained to the substrate. Indices are on the axes of each space group's standard setting. Each crystal was relaxed beforehand in r²SCAN+rVV10 in VASP. The learned potential PET-MAD ranked its faces and endings, and with D3 chose the arrangement, and but for magnetic metals and some other magnets set the film's thinning and inner displacements and each slab's far face, which DFT holds as they are. r²SCAN+rVV10 in our DFT code (PAW, 480 eV, dipole correction) relaxed up to 6 Å on each side of the interface, and the same atoms of each slab alone, for up to three pairs of endings. The values are those of the pair with the highest work of separation less the cost of its two cuts, which is the potential's less what the bare slabs gain in DFT. Band edges are those of the unstrained bulk crystals in HSE06, plus any spin–orbit shift from r²SCAN in VASP, lined up by the atoms' potentials in each slab's middle, and followed to the interface along any field there.", "check_against_measurements": {"summary": "The barriers were compared with published measurements on 249 pairs, whatever face was measured and with a pair's two barriers related by its measured gap, and were 0.45 eV off for electrons and 0.53 for holes (root mean square), with the largest misses on wide gaps. Their differences between two substrates under one metal beat predicting none, though for electrons only narrowly without the gaps of over 5 eV, but those between two metals on one substrate didn't: they were 0.44 eV off against 0.38, though 70% of those measured at 0.2 eV or more had the right sign. The works were compared with those of 62 pairs, mostly from liquid drops on ceramics or glass and then raised by 28% (the median by which the solid metals' calculated surface energies exceed their liquids' measured surface tensions), and were 0.76 J/m² too high on average, most of all on nitrides, SiC and diamond, and their differences were worse than predicting none (1.04 against 0.54 J/m²). The dipole is unchecked. Where two metals' barriers were calculated to differ by 0.65 eV or more, the measured difference was typically a third of that, so a ranking of metals is the calculation's, and may not hold in real contacts. The 25 electron barriers that were calculated at 0.6 eV or less, with 1.5 eV or more for holes, were 0.5 eV too low on average. About a fifth of the library was added after this comparison: most of its magnets, ordered alloys and semimetals, every crystal of over 24 atoms, and those with Pr, Nd or a noble gas. Eleven electron barriers with those metals, seven of them Cr's, were then 0.77 eV off, or 0.43 without Cr on BN, which was 2.2 eV too low. Three more were stopped unfinished.", "properties": {"electron barrier": {"bar": "missed, with an error in a change of substrate of 0.63 eV, against a bar of 0.40 and 1.31 for predicting no change", "least_change_taken_as_resolved": "0.65 eV"}, "hole barrier": {"bar": "missed, with an error in a change of substrate of 0.80 eV, against a bar of 0.40 and 1.71 for predicting no change", "least_change_taken_as_resolved": "0.8 eV"}}, "failed": {"a barrier's change between two metals on one substrate": "an error of 0.44 eV, against a bar of 0.40 and 0.38 for predicting no change", "work of separation": "an error in a change of 1.04 J/m², against a bar of 0.45 and 0.54 for predicting no change"}}, "known_limit": "Against measurements of liquid metals on crystals with a gap, this method's works of separation did worse than predicting no change. They are those of ideal, clean faces, and can be many times the measured ones, above all on diamond, SiC and nitrides.", "warnings": ["Nothing tests how far the two crystals would react in time, or whether this interface could be grown. Other faces, endings or oxygen contents can give very different values."], "substrate": {"formula": "BaSiO3", "space_group": "P2_12_12_1", "lattice_lengths_A": [4.569, 5.577, 12.419], "face": "(001)", "cells_in_the_ending": 1, "outer_planes_before_relaxing": "O, Ba at 0.3 Å, SiO at 1.0 Å, O at 1.5 Å", "on_the_relaxed_bare_face": "each element's outermost atom lies at a depth of 0.0 Å for O, 0.3 Å for Ba and 1.1 Å for Si", "hse06_gap_eV": 6.46, "r2scan_rvv10_gap_without_spin_orbit_coupling_eV": 5.34, "spin_orbit_coupling_included": true, "bare_ionisation_energy_eV": 6.37, "bare_electron_affinity_eV": -0.09}, "film": {"formula": "PdSi", "space_group": "Pnma", "lattice_lengths_A": [5.599, 3.411, 6.148], "face": "(011)", "cells_in_the_ending": 1, "outer_planes_before_relaxing": "Si₂, Pd₂ at 0.8 Å, Pd₂ at 1.1 Å, Si₂ at 1.9 Å", "on_the_relaxed_bare_face": "each element's outermost atom lies at a depth of 0.0 Å for Si and 0.9 Å for Pd", "note": "The lattice lengths are the unstrained crystal's, and the bare levels the strained film's.", "bare_work_function_eV": 4.87}, "fit": "2 cells of PdSi(011) on 3 of BaSiO₃(001), with [100] along [010], in 76.4 Å² and 154 atoms; the film is strained by −0.4% and −2.5% in the plane and +1.4% along its normal", "values": {"electron_barrier_eV": 1.61, "hole_barrier_eV": 4.84, "work_of_separation_J_per_m2": 1.23, "shortest_distance_across_A": 1.74, "interface_dipole_eV": 3.35}, "standard_errors": {}, "definitions": {"electron_barrier_eV": "The substrate's conduction edge less the Fermi level.", "hole_barrier_eV": "The Fermi level less the substrate's valence edge.", "work_of_separation_J_per_m2": "The energy to part the interface into two relaxed slabs, with the film still strained.", "shortest_distance_across_A": "The shortest distance between an atom of the substrate and one of the film.", "interface_dipole_eV": "How far joining raises the film's levels against the substrate's, from where a common vacuum level puts them."}, "search": ["the learned potential PET-MAD, with D3's dispersion, relaxed 32 placings, and has a work of separation of 1.34 J/m² for this one", "BaSiO₃ ends, before relaxing and in one cell of its face, in O, Ba at 0.3 Å, SiO at 1.0 Å, O at 1.5 Å", "PdSi ends, before relaxing and in one cell of its face, in Si₂, Pd₂ at 0.8 Å, Pd₂ at 1.1 Å, Si₂ at 1.9 Å"], "other_endings": [], "bonding": "shortest distance across 1.74 Å (Si–O, the film's atom first); contacts within 1.17 times their covalent radii and 0.7 Å of both atoms' shortest: Si–O 3.9 per nm² at 1.74–1.77 Å, Si–Ba 2.6 per nm² at 3.26–3.61 Å, Pd–Ba 9.2 per nm² at 3.32–3.96 Å", "structure": {"cell_A": [[0.0, 5.577, 0.0], [-13.708, 0.0, 0.0], [0.0, 0.0, 43.2]], "symbols": "O Ba O Si O O Si O Ba O O Ba O Si O O Si O Ba O O Ba O Si O O Si O Ba O O Ba O Si O O Si O Ba O O Ba O Si O O Si O Ba O O Ba O Si O O Si O Ba O O Ba O Si O O Si O Ba O O Ba O Si O O Si O Ba O O Ba O Si O O Si O Ba O Si Si Pd Pd Pd Pd Si Si Si Si Pd Pd Pd Pd Si Si Si Si Pd Pd Pd Pd Si Si Si Si Pd Pd Pd Pd Si Si Si Si Pd Pd Pd Pd Si Si Si Si Pd Pd Pd Pd Si Si Si Si Pd Pd Pd Pd Si Si Si Si Pd Pd Pd Pd Si Si", "substrate_atoms": 90, "positions_from_the_learned_potential_A": [[-5.67, 2.27, 7.06], [-7.88, 3.79, 7.35], [-5.67, 5.15, 7.85], [-5.37, 1.13, 8.12], [-8.3, 1.17, 8.5], [-6.01, 1.52, 9.63], [-7.64, 1.66, 9.95], [-7.93, 3.23, 10.14], [-5.59, 4.53, 10.8], [-7.98, 0.66, 11.15], [-5.73, 3.43, 13.19], [-8.08, 1.76, 13.51], [-5.74, 0.45, 14.1], [-6.04, 4.47, 14.36], [-7.66, 4.36, 14.73], [-5.38, 4.01, 15.82], [-8.33, 3.89, 16.19], [-8.03, 2.34, 16.45], [-5.8, 1.03, 17.04], [-8.01, 4.94, 17.36], [-5.6, 1.96, 19.66], [-7.87, 3.7, 19.69], [-5.66, 4.93, 20.46], [-5.37, 0.88, 20.81], [-8.34, 1.06, 21.07], [-6.14, 1.23, 22.27], [-7.72, 1.63, 22.49], [-7.88, 3.21, 22.56], [-5.57, 4.32, 23.49], [-8.41, 0.76, 23.71], [-1.1, 2.27, 7.06], [-3.31, 3.79, 7.35], [-1.1, 5.15, 7.85], [-0.8, 1.13, 8.12], [-3.73, 1.17, 8.5], [-1.44, 1.52, 9.63], [-3.07, 1.66, 9.95], [-3.36, 3.23, 10.14], [-1.02, 4.53, 10.8], [-3.41, 0.66, 11.15], [-1.16, 3.43, 13.19], [-3.52, 1.76, 13.51], [-1.17, 0.45, 14.1], [-1.47, 4.47, 14.36], [-3.09, 4.36, 14.73], [-0.81, 4.01, 15.82], [-3.76, 3.89, 16.19], [-3.46, 2.34, 16.45], [-1.23, 1.03, 17.04], [-3.44, 4.94, 17.36], [-1.11, 2.06, 19.4], [-3.36, 3.71, 19.7], [-1.15, 5.06, 20.39], [-0.8, 1.03, 20.57], [-3.78, 0.91, 21.35], [-1.39, 1.63, 22.0], [-2.95, 1.67, 22.53], [-3.36, 3.19, 22.69], [-0.92, 4.37, 23.25], [-2.87, 0.7, 23.85], [-10.24, 2.27, 7.06], [-12.45, 3.79, 7.35], [-10.24, 5.15, 7.85], [-9.94, 1.13, 8.12], [-12.87, 1.17, 8.5], [-10.58, 1.52, 9.63], [-12.21, 1.66, 9.95], [-12.5, 3.23, 10.14], [-10.16, 4.53, 10.8], [-12.55, 0.66, 11.15], [-10.3, 3.43, 13.19], [-12.65, 1.76, 13.51], [-10.31, 0.45, 14.1], [-10.61, 4.47, 14.36], [-12.23, 4.36, 14.73], [-9.95, 4.01, 15.82], [-12.89, 3.89, 16.19], [-12.59, 2.34, 16.45], [-10.37, 1.03, 17.04], [-12.58, 4.94, 17.36], [-10.23, 2.03, 19.48], [-12.46, 3.75, 19.58], [-10.23, 5.0, 20.37], [-9.94, 0.97, 20.63], [-12.88, 1.08, 20.94], [-10.64, 1.43, 22.09], [-12.23, 1.78, 22.27], [-12.43, 3.36, 22.28], [-10.14, 4.27, 23.23], [-12.75, 1.09, 23.64], [-3.42, 3.69, 36.13], [-13.7, 4.63, 36.14], [-1.33, 2.77, 35.35], [-11.62, 5.55, 35.36], [-12.29, 2.83, 35.06], [-2.01, 5.48, 35.06], [-3.39, 1.78, 34.4], [-13.67, 0.96, 34.4], [-1.93, 3.75, 33.27], [-12.21, 4.57, 33.27], [-13.57, 2.73, 32.47], [-3.29, 0.01, 32.47], [-10.77, 2.78, 32.13], [-0.49, 5.54, 32.12], [-1.86, 1.79, 31.33], [-12.14, 0.95, 31.32], [-0.32, 3.74, 30.3], [-3.73, 4.59, 30.32], [-11.99, 2.74, 29.48], [-1.67, 5.58, 29.45], [-2.32, 2.81, 29.18], [-12.6, 5.52, 29.11], [-0.26, 1.79, 28.35], [-3.69, 0.99, 28.5], [-12.55, 3.71, 27.16], [-2.28, 4.56, 27.21], [-3.68, 2.71, 26.64], [-0.27, 5.57, 26.53], [-0.91, 2.72, 26.21], [-11.17, 5.51, 26.25], [-12.62, 1.61, 25.3], [-2.42, 1.02, 25.49], [-10.27, 3.69, 36.13], [-6.84, 4.63, 36.14], [-8.19, 2.77, 35.35], [-4.76, 5.55, 35.36], [-5.44, 2.83, 35.06], [-8.86, 5.48, 35.06], [-10.24, 1.78, 34.4], [-6.82, 0.96, 34.4], [-8.78, 3.75, 33.27], [-5.36, 4.57, 33.27], [-6.72, 2.73, 32.47], [-10.15, 0.01, 32.47], [-3.92, 2.78, 32.13], [-7.34, 5.54, 32.12], [-8.72, 1.79, 31.33], [-5.29, 0.95, 31.32], [-7.23, 3.74, 30.31], [-10.62, 4.59, 30.28], [-5.13, 2.75, 29.55], [-8.57, 0.0, 29.46], [-9.21, 2.8, 29.1], [-5.76, 5.51, 29.2], [-7.12, 1.79, 28.43], [-10.58, 0.99, 28.32], [-5.74, 3.71, 27.32], [-9.2, 4.57, 27.19], [-10.56, 2.67, 26.26], [-7.11, 0.04, 26.69], [-7.79, 2.82, 26.36], [-4.38, 5.55, 26.5], [-5.72, 1.78, 25.57], [-8.93, 1.01, 25.36]], "relaxed_positions_A": [[-5.67, 2.27, 7.06], [-7.88, 3.79, 7.35], [-5.67, 5.15, 7.85], [-5.37, 1.13, 8.12], [-8.3, 1.17, 8.5], [-6.01, 1.52, 9.63], [-7.64, 1.66, 9.95], [-7.93, 3.23, 10.14], [-5.59, 4.53, 10.8], [-7.98, 0.66, 11.15], [-5.73, 3.43, 13.19], [-8.08, 1.76, 13.51], [-5.74, 0.45, 14.1], [-6.04, 4.47, 14.36], [-7.66, 4.36, 14.73], [-5.38, 4.01, 15.82], [-8.33, 3.89, 16.19], [-8.03, 2.34, 16.45], [-5.8, 1.03, 17.04], [-8.01, 4.94, 17.36], [-5.58, 2.0, 19.61], [-7.88, 3.73, 19.73], [-5.66, 4.97, 20.32], [-5.38, 0.9, 20.75], [-8.35, 1.07, 21.02], [-6.15, 1.23, 22.2], [-7.72, 1.63, 22.45], [-7.88, 3.22, 22.51], [-5.56, 4.34, 23.52], [-8.4, 0.76, 23.67], [-1.1, 2.27, 7.06], [-3.31, 3.79, 7.35], [-1.1, 5.15, 7.85], [-0.8, 1.13, 8.12], [-3.73, 1.17, 8.5], [-1.44, 1.52, 9.63], [-3.07, 1.66, 9.95], [-3.36, 3.23, 10.14], [-1.02, 4.53, 10.8], [-3.41, 0.66, 11.15], [-1.16, 3.43, 13.19], [-3.52, 1.76, 13.51], [-1.17, 0.45, 14.1], [-1.47, 4.47, 14.36], [-3.09, 4.36, 14.73], [-0.81, 4.01, 15.82], [-3.76, 3.89, 16.19], [-3.46, 2.34, 16.45], [-1.23, 1.03, 17.04], [-3.44, 4.94, 17.36], [-1.11, 2.1, 19.36], [-3.35, 3.74, 19.75], [-1.13, 5.08, 20.28], [-0.8, 1.05, 20.53], [-3.79, 0.91, 21.3], [-1.4, 1.61, 21.96], [-2.96, 1.66, 22.5], [-3.36, 3.19, 22.64], [-0.92, 4.36, 23.31], [-2.89, 0.69, 23.82], [-10.24, 2.27, 7.06], [-12.45, 3.79, 7.35], [-10.24, 5.15, 7.85], [-9.94, 1.13, 8.12], [-12.87, 1.17, 8.5], [-10.58, 1.52, 9.63], [-12.21, 1.66, 9.95], [-12.5, 3.23, 10.14], [-10.16, 4.53, 10.8], [-12.55, 0.66, 11.15], [-10.3, 3.43, 13.19], [-12.65, 1.76, 13.51], [-10.31, 0.45, 14.1], [-10.61, 4.47, 14.36], [-12.23, 4.36, 14.73], [-9.95, 4.01, 15.82], [-12.89, 3.89, 16.19], [-12.59, 2.34, 16.45], [-10.37, 1.03, 17.04], [-12.58, 4.94, 17.36], [-10.23, 2.06, 19.44], [-12.47, 3.78, 19.62], [-10.24, 5.03, 20.26], [-9.95, 0.99, 20.58], [-12.88, 1.11, 20.89], [-10.64, 1.43, 22.04], [-12.23, 1.78, 22.25], [-12.43, 3.36, 22.28], [-10.15, 4.27, 23.26], [-12.75, 1.04, 23.59], [-3.43, 3.69, 36.19], [-13.71, 4.63, 36.19], [-1.35, 2.76, 35.41], [-11.63, 5.55, 35.41], [-12.31, 2.83, 35.12], [-2.02, 5.48, 35.12], [-3.4, 1.78, 34.46], [-13.68, 0.96, 34.45], [-1.94, 3.75, 33.33], [-12.22, 4.57, 33.33], [-13.59, 2.73, 32.52], [-3.3, 0.01, 32.53], [-10.78, 2.78, 32.18], [-0.5, 5.54, 32.18], [-1.88, 1.79, 31.38], [-12.15, 0.95, 31.38], [-0.29, 3.76, 30.32], [-3.71, 4.56, 30.35], [-11.98, 2.74, 29.44], [-1.68, 5.58, 29.44], [-2.3, 2.82, 29.19], [-12.59, 5.52, 29.16], [-0.25, 1.78, 28.35], [-3.7, 1.01, 28.52], [-12.55, 3.69, 27.08], [-2.27, 4.54, 27.17], [-3.67, 2.72, 26.62], [-0.27, 5.55, 26.49], [-0.91, 2.68, 26.18], [-11.17, 5.52, 26.24], [-12.63, 1.57, 25.25], [-2.46, 1.01, 25.48], [-10.28, 3.69, 36.19], [-6.86, 4.63, 36.19], [-8.2, 2.76, 35.41], [-4.78, 5.55, 35.41], [-5.45, 2.83, 35.12], [-8.88, 5.48, 35.12], [-10.26, 1.78, 34.46], [-6.83, 0.96, 34.45], [-8.8, 3.75, 33.33], [-5.37, 4.57, 33.33], [-6.73, 2.73, 32.52], [-10.16, 0.01, 32.53], [-3.93, 2.78, 32.18], [-7.35, 5.54, 32.18], [-8.73, 1.79, 31.38], [-5.3, 0.95, 31.38], [-7.22, 3.76, 30.35], [-10.61, 4.55, 30.31], [-5.14, 2.74, 29.59], [-8.58, 0.01, 29.47], [-9.19, 2.8, 29.14], [-5.74, 5.49, 29.24], [-7.11, 1.76, 28.45], [-10.57, 0.98, 28.35], [-5.73, 3.7, 27.31], [-9.21, 4.55, 27.15], [-10.55, 2.65, 26.21], [-7.12, 0.03, 26.68], [-7.79, 2.8, 26.41], [-4.39, 5.56, 26.53], [-5.73, 1.77, 25.51], [-8.9, 1.02, 25.35]], "largest_force_eV_per_A": 0.075}, "run_times": ["structure search with the learned potential PET-MAD and D3 (154 atoms): 275 s on 16 vCPUs (AMD EPYC).", "r²SCAN+rVV10 potentials and edges of a bulk crystal in our DFT code (20 atoms): 14 s on 16 vCPUs (AMD EPYC).", "HSE06 band edges of a bulk crystal in our DFT code (20 atoms): 12 s on 16 vCPUs (AMD EPYC).", "r²SCAN+rVV10 relaxation of a slab in our DFT code (154 atoms): 2,104 s on 16 vCPUs (Intel Xeon).", "r²SCAN+rVV10 single point of a slab in our DFT code, 3 runs (64 to 154 atoms): 62 to 393 s each on 16 vCPUs (Intel Xeon).", "r²SCAN+rVV10 relaxation of a slab in our DFT code, 2 runs (64 to 90 atoms): 107 to 127 s each on 16 vCPUs (Intel Xeon)."]}